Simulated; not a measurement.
{"formula": "YNi8Si3", "space_group": "C2/c", "property": "plasma frequency and Fermi velocity", "method": {"name": "r²SCAN", "program": "The DFT code and BoltzTraP2 26.3.1", "known_error": "In our tests on 28 metals, its plasma frequencies missed the measured ones by 13% in the median and were mostly too high, most of all in the magnets Fe and FeSn, at 1.7 and 2.6 times the measured."}, "notes": ["BoltzTraP2 interpolated the bands from 4770 irreducible k-points. The sums over the Fermi surface are at 300 K, without spin–orbit coupling. The plasma frequency is Drude's, unscreened. All electrons are taken to have one mean free path λ, which isn't calculated. Correlations that make electrons heavier are left out."], "structure": {"cell": {"a": 6.253, "b": 13.534, "c": 7.421, "beta": 113.64}, "sites": [["Y", "4e", 0, 0.3679, 0.25], ["Ni", "4a", 0, 0, 0], ["Ni", "4e", 0, 0.8779, 0.25], ["Ni", "8f", 0.0287, 0.168, 0.4206], ["Ni", "8f", 0.136, 0.425, 0.9305], ["Ni", "8f", 0.1411, 0.2907, 0.6707], ["Si", "4c", 0.25, 0.25, 0], ["Si", "8f", 0.2304, 0.0459, 0.3249]], "relaxed_in": "r²SCAN", "starting_structure": "a guess, made by putting other elements into another crystal's structure, and relaxing or resizing it with learned potentials"}, "values": {"plasma_frequency_eV": 2.21, "rms_fermi_velocity_1e5_m_per_s": 1.8, "resistivity_times_mean_free_path_1e-16_ohm_m2": 20.0, "lowest_plasma_frequency_eV": 2.07, "highest_plasma_frequency_eV": 2.36, "resistivity_times_mean_free_path_along_best_axis_1e-16_ohm_m2": 17.6, "resistivity_times_mean_free_path_along_worst_axis_1e-16_ohm_m2": 21.6}, "ground_state": {"method": "r²SCAN", "program": "dft", "energy_above_hull_meV_per_atom": 2, "magnetic_order": "none"}, "notes_on_the_results": {"notes": ["The plasma frequency is 2.36 eV at 8° from the normal to the ab plane, 2.18 along b and 2.07 at 8° from a, with a root mean square of 2.21. On their own k-mesh, these sums have 0.69 states per eV and atom at the Fermi level.", "The resistivity times λ is 17.6 × 10⁻¹⁶ Ω m² at 12° from the normal to the ab plane, 21.3 along b and 21.6 at 12° from a, with a harmonic mean of 20.0."]}, "run_times": {"this_property": ["r²SCAN single point with band energies, 22 runs (24 atoms, 192 k-points): from 37 s (bands at 94 k-points) to 2.8 min (bands at 320 k-points) on 16 vCPUs, summing to 33 min.", "BoltzTraP2, band interpolation and Boltzmann transport, 4 runs (24 atoms, 13 bands): from 4 s (94 irreducible k-points) to 14 s (1,656 irreducible k-points) on 4 vCPUs (AMD EPYC), summing to 28 s.", "BoltzTraP2, band interpolation and Boltzmann transport (24 atoms, 13 bands, 4,770 irreducible k-points): 49 s on 32 vCPUs (AMD EPYC).", "Together these used 9.4 vCPU-hours."]}}